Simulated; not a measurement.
{"material": "I-43d Bi₄Ge₃O₁₂(100) on I-42m Zr₃GeO₈(001)", "family": "junctions of semiconductors and insulators", "design": {"substrate": "Zr3GeO8", "film": "Bi4Ge3O12", "fit": 1}, "method": "One abrupt interface between two stoichiometric slabs in vacuum, at 0 K, with the film strained to the substrate. Indices are on the axes of each space group's standard setting. Each crystal was relaxed beforehand in r²SCAN+rVV10 in VASP. The learned potential PET-MAD ranked its faces and endings, and with D3 chose the arrangement, and but for magnetic metals and some other magnets set the film's thinning and inner displacements and each slab's far face, which DFT holds as they are. r²SCAN+rVV10 in our DFT code (PAW, 480 eV, dipole correction) relaxed up to 6 Å on each side of the interface, and the same atoms of each slab alone, for up to three pairs of endings. The values are those of the pair with the highest work of separation less the cost of its two cuts, which is the potential's less what the bare slabs gain in DFT. That pair's bare film is then compared, by its shape, with a table, made once beforehand, of the substrates that this library's calculations relaxed for the same cut of its face. Here the most like of them lies clearly above the lowest in a cell that tiles this one, of those with no more paired anions. So the film is also started from that lowest slab, strained to fit, and relaxed and run in the same way as the search's. It ends 0.14 J/m² lower, so the work of separation, the film's bare levels and the dipole are that film's. The field that carries the film's band edges to the interface in the joined cell is still fitted with the search's own film. Band edges are those of the unstrained bulk crystals in HSE06, plus any spin–orbit shift, lined up by the atoms' potentials in each slab's middle, and followed to the interface along any field there. The spin–orbit shifts of Bi₄Ge₃O₁₂ are HSE06's own, on that build. They're how far the whole zone's edges move, against the mean potential, when the coupling is turned on. The spin–orbit shifts of Zr₃GeO₈ are from r²SCAN in VASP.", "check_against_measurements": {"summary": "The valence offsets were compared with published measurements on 103 pairs, whatever face was measured, and the conduction offsets on 40, many of them derived from measured gaps. They were 0.91 and 0.93 eV off (root mean square). Half of the valence offsets were within 0.38 eV, but 19 missed by over 1 eV, and the worst by 3.9 eV. Sorted afterwards, those with a face that is said to be made neutral by a partly filled plane, or with a warning of a field, did no better than predicting no change, and those with a gap of over 6 eV were about 1.2 eV off. The work and the dipole are unchecked. About a fifth of the library was added after this comparison: most of its magnets, ordered alloys and semimetals, every crystal of over 24 atoms, and those with Pr, Nd or a noble gas.", "properties": {"valence offset": {"bar": "missed, with a mean error in a change of 0.92 eV, against a bar of 0.35 and 1.76 for predicting no change", "least_change_taken_as_resolved": "0.95 eV"}, "conduction offset": {"bar": "missed, with a mean error in a change of 0.70 eV, against a bar of 0.35 and 1.42 for predicting no change", "least_change_taken_as_resolved": "0.95 eV"}}}, "known_limit": "Our DFT code often warns that a k-mesh, which is shifted off Γ, lacks the crystal's symmetry. For 107 bulk crystals with that warning, the HSE06 gaps were within 0.1 eV of VASP's. Its effect on the slabs is untested.", "warnings": ["Only those faces of Bi₄Ge₃O₁₂ that have small cells were tried, so it may have one of lower energy.", "Nothing tests how far the two crystals would react in time, or whether this interface could be grown. Other faces, endings or oxygen contents can give very different values."], "caution": "Some of these results are doubtful; see the notes after them.", "substrate": {"formula": "Zr3GeO8", "space_group": "I-42m", "lattice_lengths_A": [5.009, 5.009, 10.454], "face": "(001)", "cells_in_the_ending": 1, "outer_planes_before_relaxing": "O₂, Zr₂ at 1.0 Å, O₂ at 1.9 Å, O₂ at 2.6 Å", "on_the_relaxed_bare_face": "each element's outermost atom lies at a depth of 0.0 Å for O, 0.9 Å for Zr and 3.6 Å for Ge", "hse06_gap_eV": 5.72, "r2scan_rvv10_gap_without_spin_orbit_coupling_eV": 4.58, "spin_orbit_coupling_included": true, "bare_ionisation_energy_eV": 8.75, "bare_electron_affinity_eV": 3.04}, "film": {"formula": "Bi4Ge3O12", "space_group": "I-43d", "lattice_lengths_A": [10.468, 10.468, 10.468], "face": "(100)", "cells_in_the_ending": 1, "outer_planes_before_relaxing": "O, Ge at 1.3 Å, O₂ at 1.7 Å, Bi₂O₂ at 2.1 Å (the cut goes through a plane of GeO₄, and leaves it partly filled, with O)", "on_the_relaxed_bare_face": "each element's outermost atom lies at a depth of 0.0 Å for O, 0.4 Å for Bi and 0.8 Å for Ge", "note": "The lattice lengths are the unstrained crystal's, and the bare levels the strained film's.", "hse06_gap_eV": 4.44, "r2scan_rvv10_gap_without_spin_orbit_coupling_eV": 4.15, "spin_orbit_coupling_included": true, "bare_ionisation_energy_eV": 7.14, "bare_electron_affinity_eV": 2.7}, "fit": "1 cell of Bi₄Ge₃O₁₂(100) on 4 of Zr₃GeO₈(001), in 100.4 Å² and 325 atoms; the film is strained by −4.3% and −4.3% in the plane and +2.9% along its normal", "values": {"valence_offset_eV": 0.52, "conduction_offset_eV": -0.75, "work_of_separation_J_per_m2": 1.12, "shortest_distance_across_A": 1.77, "interface_dipole_eV": -1.08, "alignment": "straddling (type I), with the lower conduction edge in Bi₄Ge₃O₁₂ and the higher valence edge in Bi₄Ge₃O₁₂"}, "standard_errors": {}, "definitions": {"valence_offset_eV": "The film's valence edge less the substrate's.", "conduction_offset_eV": "The film's conduction edge less the substrate's.", "work_of_separation_J_per_m2": "The energy to part the interface into two relaxed slabs, with the film still strained.", "shortest_distance_across_A": "The shortest distance between an atom of the substrate and one of the film.", "interface_dipole_eV": "How far joining raises the film's levels against the substrate's, from where a common vacuum level puts them."}, "search": ["the learned potential PET-MAD, with D3's dispersion, relaxed 32 placings of 2 pairs of endings, and has a work of separation of 1.23 J/m² for this one, against its own bare slabs", "Zr₃GeO₈ ends, before relaxing and in one cell of its face, in O₂, Zr₂ at 1.0 Å, O₂ at 1.9 Å, O₂ at 2.6 Å", "Bi₄Ge₃O₁₂ ends, before relaxing and in one cell of its face, in O, Ge at 1.3 Å, O₂ at 1.7 Å, Bi₂O₂ at 2.1 Å (the cut goes through a plane of GeO₄, and leaves it partly filled, with O)"], "other_endings": ["with Zr₃GeO₈ ending in O₂, ZrGe at 0.9 Å, O₂ at 1.9 Å, O₂ at 2.6 Å, the search's own cells rank 0.10 J/m² behind in the same DFT, and that pair was taken no further"], "bonding": "shortest distance across 1.77 Å (Ge–O, the film's atom first); contacts within 1.17 times their covalent radii and 0.7 Å of both atoms' shortest: Ge–O 2.0 per nm² at 1.77–1.93 Å, O–Zr 7.0 per nm² at 2.10–2.73 Å, Bi–O 3.0 per nm² at 2.35–2.39 Å", "structure": {"cell_A": [[10.018, 0.0, 0.0], [0.0, 10.018, 0.0], [0.0, 0.0, 56.0]], "symbols": "O O Zr Ge O O O O Zr Zr O O O O Zr Ge O O O O Zr Zr O O O O Zr Ge O O O O Zr Zr O O O O Zr Ge O O O O Zr Zr O O O O Zr Ge O O O O Zr Zr O O O O Zr Ge O O O O Zr Zr O O O O Zr Ge O O O O Zr Zr O O O O Zr Ge O O O O Zr Zr O O O O Zr Ge O O O O Zr Zr O O O O Zr Ge O O O O Zr Zr O O O O Zr Ge O O O O Zr Zr O O O O Zr Ge O O O O Zr Zr O O O O Zr Ge O O O O Zr Zr O O O O Zr Ge O O O O Zr Zr O O O O Zr Ge O O O O Zr Zr O O O O Zr Ge O O O O Zr Zr O O O Ge O O O O Bi Bi Ge O O O Bi Bi O O O O Ge Ge O O O O Bi Bi Ge O O O O Bi Bi O O O O Ge Ge O O O O Bi Bi Ge O O O O Bi Bi O O O O Ge Ge O O O O Bi Bi Ge O O O O Bi Bi O O O O Ge Ge O O O O Bi Bi Ge O O O O Bi Bi O O O O Ge Ge O O O O Bi Bi Ge O O O O Bi Bi O O O O Ge Ge O O O O Bi Bi Ge O O O Bi Bi O O O O Ge O", "substrate_atoms": 192, "positions_from_the_learned_potential_A": [[3.66, 3.67, 7.32], [1.33, 1.34, 7.32], [10.01, 0.0, 8.26], [2.5, 2.51, 8.03], [3.58, 1.42, 8.99], [1.42, 3.58, 8.99], [0.96, 0.97, 9.93], [4.04, 4.04, 9.92], [10.02, 2.51, 10.81], [2.5, 0.0, 10.82], [3.48, 1.53, 11.75], [1.53, 3.48, 11.74], [1.07, 1.07, 12.51], [3.94, 3.94, 12.51], [2.5, 2.5, 13.44], [0.0, 0.0, 13.44], [1.07, 3.94, 14.38], [3.94, 1.07, 14.38], [3.49, 3.49, 15.11], [1.52, 1.52, 15.11], [2.5, 0.0, 16.06], [0.0, 2.5, 16.06], [0.99, 4.02, 17.01], [4.02, 0.99, 17.01], [3.57, 3.57, 17.73], [1.44, 1.44, 17.73], [0.0, 0.0, 18.67], [2.5, 2.5, 18.67], [3.57, 1.44, 19.61], [1.44, 3.57, 19.61], [0.99, 0.99, 20.33], [4.02, 4.02, 20.33], [0.0, 2.5, 21.29], [2.5, 0.0, 21.29], [3.5, 1.52, 22.19], [1.51, 3.49, 22.23], [1.1, 1.03, 22.96], [3.95, 3.95, 22.89], [2.52, 2.47, 23.82], [0.01, 10.01, 23.9], [1.01, 3.87, 24.82], [4.07, 1.21, 24.7], [3.42, 3.51, 25.38], [1.6, 1.44, 25.54], [2.3, 9.93, 26.66], [0.05, 2.45, 26.38], [0.98, 3.83, 27.53], [3.99, 0.88, 27.23], [3.66, 8.68, 7.32], [1.33, 6.35, 7.32], [10.01, 5.01, 8.26], [2.5, 7.51, 8.03], [3.58, 6.43, 8.99], [1.42, 8.59, 8.99], [0.96, 5.97, 9.93], [4.04, 9.05, 9.92], [10.02, 7.52, 10.81], [2.5, 5.01, 10.82], [3.48, 6.54, 11.75], [1.53, 8.49, 11.74], [1.07, 6.08, 12.51], [3.94, 8.95, 12.51], [2.5, 7.51, 13.44], [0.0, 5.01, 13.44], [1.07, 8.95, 14.38], [3.94, 6.08, 14.38], [3.49, 8.5, 15.11], [1.52, 6.53, 15.11], [2.5, 5.01, 16.06], [0.0, 7.51, 16.06], [0.99, 9.03, 17.01], [4.02, 5.99, 17.01], [3.57, 8.58, 17.73], [1.44, 6.44, 17.73], [0.0, 5.01, 18.67], [2.5, 7.51, 18.67], [3.57, 6.44, 19.61], [1.44, 8.58, 19.61], [0.99, 5.99, 20.33], [4.02, 9.03, 20.33], [0.0, 7.51, 21.29], [2.5, 5.01, 21.29], [3.48, 6.55, 22.24], [1.52, 8.49, 22.27], [1.09, 6.06, 22.98], [3.93, 8.95, 23.02], [2.53, 7.5, 23.95], [0.0, 5.01, 23.89], [1.01, 8.94, 24.95], [4.0, 6.11, 24.8], [3.41, 8.47, 25.73], [1.52, 6.43, 25.57], [2.4, 4.81, 26.52], [9.98, 7.39, 26.41], [1.16, 8.35, 27.77], [3.68, 6.11, 27.57], [8.67, 3.67, 7.32], [6.34, 1.34, 7.32], [5.0, 0.0, 8.26], [7.51, 2.51, 8.03], [8.59, 1.42, 8.99], [6.43, 3.58, 8.99], [5.97, 0.97, 9.93], [9.05, 4.04, 9.92], [5.01, 2.51, 10.81], [7.51, 0.0, 10.82], [8.49, 1.53, 11.75], [6.54, 3.48, 11.74], [6.08, 1.07, 12.51], [8.95, 3.94, 12.51], [7.51, 2.5, 13.44], [5.01, 0.0, 13.44], [6.08, 3.94, 14.38], [8.95, 1.07, 14.38], [8.5, 3.49, 15.11], [6.53, 1.52, 15.11], [7.51, 0.0, 16.06], [5.01, 2.5, 16.06], [5.99, 4.02, 17.01], [9.03, 0.99, 17.01], [8.58, 3.57, 17.73], [6.44, 1.44, 17.73], [5.01, 0.0, 18.67], [7.51, 2.5, 18.67], [8.58, 1.44, 19.61], [6.44, 3.57, 19.61], [5.99, 0.99, 20.33], [9.03, 4.02, 20.33], [5.01, 2.5, 21.29], [7.51, 0.0, 21.29], [8.51, 1.53, 22.22], [6.53, 3.49, 22.26], [6.14, 1.05, 22.98], [8.92, 3.94, 23.0], [7.52, 2.5, 23.95], [5.05, 10.01, 23.9], [6.01, 3.93, 24.87], [9.02, 1.16, 24.76], [8.46, 3.5, 25.71], [6.56, 1.51, 25.7], [7.39, 0.0, 26.7], [4.85, 2.48, 26.37], [6.14, 6.11, 27.89], [9.02, 1.07, 27.39], [8.67, 8.68, 7.32], [6.34, 6.35, 7.32], [5.0, 5.01, 8.26], [7.51, 7.51, 8.03], [8.59, 6.43, 8.99], [6.43, 8.59, 8.99], [5.97, 5.97, 9.93], [9.05, 9.05, 9.92], [5.01, 7.52, 10.81], [7.51, 5.01, 10.82], [8.49, 6.54, 11.75], [6.54, 8.49, 11.74], [6.08, 6.08, 12.51], [8.95, 8.95, 12.51], [7.51, 7.51, 13.44], [5.01, 5.01, 13.44], [6.08, 8.95, 14.38], [8.95, 6.08, 14.38], [8.5, 8.5, 15.11], [6.53, 6.53, 15.11], [7.51, 5.01, 16.06], [5.01, 7.51, 16.06], [5.99, 9.03, 17.01], [9.03, 5.99, 17.01], [8.58, 8.58, 17.73], [6.44, 6.44, 17.73], [5.01, 5.01, 18.67], [7.51, 7.51, 18.67], [8.58, 6.44, 19.61], [6.44, 8.58, 19.61], [5.99, 5.99, 20.33], [9.03, 9.03, 20.33], [5.01, 7.51, 21.29], [7.51, 5.01, 21.29], [8.5, 6.54, 22.23], [6.52, 8.5, 22.25], [6.1, 6.06, 22.94], [8.94, 8.94, 23.02], [7.49, 7.54, 23.9], [5.0, 5.01, 23.86], [6.05, 8.93, 24.86], [8.96, 6.1, 24.81], [8.43, 8.54, 25.76], [6.55, 6.52, 25.46], [7.52, 5.13, 26.56], [5.01, 7.39, 26.51], [5.84, 8.93, 27.51], [8.95, 6.12, 27.48], [8.58, 3.25, 48.68], [8.56, 3.32, 47.04], [7.8, 5.06, 46.41], [5.19, 6.9, 46.92], [5.25, 0.57, 46.04], [7.65, 2.05, 46.15], [5.37, 2.6, 46.36], [7.31, 9.81, 46.35], [6.45, 6.16, 45.99], [9.91, 3.57, 45.88], [9.45, 9.82, 45.84], [3.35, 2.79, 45.74], [9.78, 5.58, 45.14], [3.48, 7.0, 45.28], [1.52, 7.88, 45.66], [2.02, 5.27, 45.22], [5.46, 5.15, 44.93], [7.27, 7.52, 45.17], [2.74, 3.83, 44.52], [0.41, 8.89, 44.78], [5.66, 2.59, 44.16], [7.34, 0.09, 44.17], [1.9, 2.63, 43.57], [1.14, 0.11, 43.75], [3.25, 0.65, 43.69], [9.83, 2.07, 43.79], [6.52, 1.35, 43.27], [3.57, 4.62, 43.17], [9.63, 7.9, 43.52], [9.85, 4.32, 43.3], [3.4, 8.44, 43.35], [7.44, 8.02, 43.02], [5.72, 4.6, 42.84], [7.84, 5.87, 42.94], [5.37, 6.76, 42.69], [5.26, 0.61, 42.31], [7.77, 2.13, 42.33], [4.07, 7.63, 41.93], [9.03, 5.09, 41.93], [2.72, 0.56, 41.55], [0.3, 2.2, 41.55], [0.3, 5.97, 41.17], [2.72, 6.81, 41.17], [0.7, 8.12, 41.06], [2.32, 4.66, 41.06], [1.51, 1.38, 40.59], [4.82, 8.45, 40.6], [8.22, 4.33, 40.6], [4.46, 4.69, 40.6], [8.58, 8.09, 40.59], [4.79, 0.57, 40.13], [8.25, 2.19, 40.13], [6.1, 2.59, 40.02], [6.94, 0.17, 40.02], [0.69, 0.17, 39.64], [2.33, 2.59, 39.64], [7.79, 8.88, 39.25], [5.25, 3.9, 39.25], [0.84, 7.67, 38.89], [2.18, 5.11, 38.89], [6.89, 7.64, 38.43], [6.15, 5.14, 38.44], [8.25, 5.6, 38.36], [4.79, 7.18, 38.35], [1.51, 6.39, 37.91], [8.62, 9.57, 37.88], [4.42, 3.21, 37.87], [4.69, 9.3, 37.93], [8.35, 3.48, 37.93], [2.3, 3.11, 37.46], [0.72, 9.67, 37.46], [2.76, 1.01, 37.37], [0.27, 1.75, 37.37], [0.23, 5.73, 36.92], [2.79, 7.06, 36.92], [9.04, 2.65, 36.56], [4.0, 0.11, 36.55], [7.73, 5.57, 36.17], [5.31, 7.21, 36.17], [5.31, 0.96, 35.78], [7.73, 1.8, 35.79], [5.71, 3.11, 35.68], [7.33, 9.67, 35.68], [6.52, 6.39, 35.21], [9.83, 3.44, 35.22], [3.21, 9.34, 35.21], [9.47, 9.7, 35.21], [3.57, 3.08, 35.21], [9.8, 5.58, 34.75], [3.24, 7.19, 34.75], [1.09, 7.6, 34.64], [1.93, 5.18, 34.64], [5.73, 5.13, 34.3], [7.34, 7.64, 34.31], [2.77, 3.86, 33.88], [0.25, 8.92, 33.86], [5.79, 2.59, 33.49], [7.33, 0.12, 33.51], [1.9, 2.64, 33.02], [1.12, 0.25, 33.21], [3.25, 0.52, 32.86], [9.83, 2.21, 32.83], [6.53, 1.33, 32.55], [3.56, 4.63, 32.48], [9.47, 8.26, 32.45], [10.0, 4.32, 32.12], [3.39, 8.43, 32.71], [7.31, 8.11, 32.19], [5.87, 4.71, 32.05], [7.87, 6.0, 32.27], [5.29, 6.76, 32.2], [5.36, 0.46, 31.64], [7.69, 2.08, 31.5], [4.06, 7.63, 31.29], [8.94, 5.26, 31.06], [2.47, 9.95, 30.77], [0.26, 1.79, 30.66], [9.98, 6.29, 30.13], [2.55, 6.96, 30.62], [0.88, 8.18, 30.06], [2.47, 4.53, 30.56], [1.82, 1.36, 29.94], [5.03, 8.21, 29.99], [7.74, 4.46, 30.1], [4.58, 4.97, 30.07], [4.99, 0.19, 29.34], [8.28, 2.36, 29.37], [6.24, 3.63, 27.66], [7.02, 0.69, 28.87], [1.51, 0.95, 28.29], [3.11, 2.47, 30.38], [4.98, 4.87, 28.36], [3.76, 3.67, 27.8]], "relaxed_positions_A": [[3.66, 3.67, 7.32], [1.33, 1.34, 7.32], [10.01, 0.0, 8.26], [2.5, 2.51, 8.03], [3.58, 1.42, 8.99], [1.42, 3.58, 8.99], [0.96, 0.97, 9.93], [4.04, 4.04, 9.92], [10.02, 2.51, 10.81], [2.5, 0.0, 10.82], [3.48, 1.53, 11.75], [1.53, 3.48, 11.74], [1.07, 1.07, 12.51], [3.94, 3.94, 12.51], [2.5, 2.5, 13.44], [0.0, 0.0, 13.44], [1.07, 3.94, 14.38], [3.94, 1.07, 14.38], [3.49, 3.49, 15.11], [1.52, 1.52, 15.11], [2.5, 0.0, 16.06], [0.0, 2.5, 16.06], [0.99, 4.02, 17.01], [4.02, 0.99, 17.01], [3.57, 3.57, 17.73], [1.44, 1.44, 17.73], [0.0, 0.0, 18.67], [2.5, 2.5, 18.67], [3.57, 1.44, 19.61], [1.44, 3.57, 19.61], [0.99, 0.99, 20.33], [4.02, 4.02, 20.33], [0.0, 2.5, 21.29], [2.5, 0.0, 21.29], [3.49, 1.52, 22.19], [1.5, 3.49, 22.23], [1.09, 1.03, 22.95], [3.94, 3.96, 22.9], [2.51, 2.47, 23.82], [0.01, 10.03, 23.91], [1.0, 3.87, 24.82], [4.03, 1.2, 24.7], [3.42, 3.52, 25.37], [1.58, 1.44, 25.53], [2.28, 9.94, 26.66], [0.05, 2.45, 26.41], [0.94, 3.88, 27.52], [3.99, 0.87, 27.25], [3.66, 8.68, 7.32], [1.33, 6.35, 7.32], [10.01, 5.01, 8.26], [2.5, 7.51, 8.03], [3.58, 6.43, 8.99], [1.42, 8.59, 8.99], [0.96, 5.97, 9.93], [4.04, 9.05, 9.92], [10.02, 7.52, 10.81], [2.5, 5.01, 10.82], [3.48, 6.54, 11.75], [1.53, 8.49, 11.74], [1.07, 6.08, 12.51], [3.94, 8.95, 12.51], [2.5, 7.51, 13.44], [0.0, 5.01, 13.44], [1.07, 8.95, 14.38], [3.94, 6.08, 14.38], [3.49, 8.5, 15.11], [1.52, 6.53, 15.11], [2.5, 5.01, 16.06], [0.0, 7.51, 16.06], [0.99, 9.03, 17.01], [4.02, 5.99, 17.01], [3.57, 8.58, 17.73], [1.44, 6.44, 17.73], [0.0, 5.01, 18.67], [2.5, 7.51, 18.67], [3.57, 6.44, 19.61], [1.44, 8.58, 19.61], [0.99, 5.99, 20.33], [4.02, 9.03, 20.33], [0.0, 7.51, 21.29], [2.5, 5.01, 21.29], [3.48, 6.55, 22.24], [1.51, 8.5, 22.28], [1.09, 6.06, 22.98], [3.92, 8.96, 23.02], [2.53, 7.5, 23.97], [-0.0, 5.01, 23.9], [1.0, 8.94, 24.94], [4.0, 6.12, 24.8], [3.4, 8.48, 25.75], [1.51, 6.44, 25.59], [2.39, 4.81, 26.52], [9.97, 7.4, 26.43], [1.15, 8.4, 27.77], [3.67, 6.14, 27.54], [8.67, 3.67, 7.32], [6.34, 1.34, 7.32], [5.0, 0.0, 8.26], [7.51, 2.51, 8.03], [8.59, 1.42, 8.99], [6.43, 3.58, 8.99], [5.97, 0.97, 9.93], [9.05, 4.04, 9.92], [5.01, 2.51, 10.81], [7.51, 0.0, 10.82], [8.49, 1.53, 11.75], [6.54, 3.48, 11.74], [6.08, 1.07, 12.51], [8.95, 3.94, 12.51], [7.51, 2.5, 13.44], [5.01, 0.0, 13.44], [6.08, 3.94, 14.38], [8.95, 1.07, 14.38], [8.5, 3.49, 15.11], [6.53, 1.52, 15.11], [7.51, 0.0, 16.06], [5.01, 2.5, 16.06], [5.99, 4.02, 17.01], [9.03, 0.99, 17.01], [8.58, 3.57, 17.73], [6.44, 1.44, 17.73], [5.01, 0.0, 18.67], [7.51, 2.5, 18.67], [8.58, 1.44, 19.61], [6.44, 3.57, 19.61], [5.99, 0.99, 20.33], [9.03, 4.02, 20.33], [5.01, 2.5, 21.29], [7.51, 0.0, 21.29], [8.5, 1.53, 22.22], [6.53, 3.49, 22.25], [6.14, 1.05, 22.98], [8.92, 3.95, 23.0], [7.51, 2.52, 23.96], [5.03, 10.02, 23.9], [6.01, 3.94, 24.86], [9.0, 1.16, 24.76], [8.46, 3.5, 25.73], [6.54, 1.53, 25.69], [7.4, 0.04, 26.68], [4.83, 2.49, 26.39], [6.14, 6.15, 27.88], [9.04, 1.03, 27.37], [8.67, 8.68, 7.32], [6.34, 6.35, 7.32], [5.0, 5.01, 8.26], [7.51, 7.51, 8.03], [8.59, 6.43, 8.99], [6.43, 8.59, 8.99], [5.97, 5.97, 9.93], [9.05, 9.05, 9.92], [5.01, 7.52, 10.81], [7.51, 5.01, 10.82], [8.49, 6.54, 11.75], [6.54, 8.49, 11.74], [6.08, 6.08, 12.51], [8.95, 8.95, 12.51], [7.51, 7.51, 13.44], [5.01, 5.01, 13.44], [6.08, 8.95, 14.38], [8.95, 6.08, 14.38], [8.5, 8.5, 15.11], [6.53, 6.53, 15.11], [7.51, 5.01, 16.06], [5.01, 7.51, 16.06], [5.99, 9.03, 17.01], [9.03, 5.99, 17.01], [8.58, 8.58, 17.73], [6.44, 6.44, 17.73], [5.01, 5.01, 18.67], [7.51, 7.51, 18.67], [8.58, 6.44, 19.61], [6.44, 8.58, 19.61], [5.99, 5.99, 20.33], [9.03, 9.03, 20.33], [5.01, 7.51, 21.29], [7.51, 5.01, 21.29], [8.5, 6.54, 22.23], [6.51, 8.51, 22.24], [6.09, 6.07, 22.93], [8.94, 8.95, 23.01], [7.5, 7.54, 23.9], [5.01, 5.01, 23.86], [6.04, 8.94, 24.85], [8.96, 6.12, 24.8], [8.43, 8.54, 25.75], [6.55, 6.53, 25.45], [7.49, 5.13, 26.57], [5.04, 7.44, 26.5], [5.88, 8.94, 27.51], [8.94, 6.11, 27.46], [8.57, 3.25, 48.64], [8.55, 3.32, 47.0], [7.79, 5.06, 46.37], [5.18, 6.9, 46.88], [5.24, 0.57, 46.0], [7.65, 2.05, 46.11], [5.37, 2.6, 46.32], [7.3, 9.81, 46.31], [6.44, 6.16, 45.96], [9.9, 3.57, 45.84], [9.44, 9.82, 45.8], [3.34, 2.79, 45.7], [9.77, 5.58, 45.11], [3.47, 7.0, 45.24], [1.52, 7.88, 45.62], [2.01, 5.27, 45.18], [5.45, 5.15, 44.89], [7.27, 7.52, 45.13], [2.74, 3.83, 44.48], [0.4, 8.89, 44.74], [5.66, 2.59, 44.12], [7.33, 0.08, 44.13], [1.89, 2.62, 43.53], [1.13, 0.11, 43.72], [3.25, 0.65, 43.65], [9.83, 2.07, 43.76], [6.51, 1.34, 43.23], [3.57, 4.62, 43.14], [9.62, 7.89, 43.48], [9.84, 4.32, 43.26], [3.39, 8.44, 43.31], [7.43, 8.01, 42.98], [5.72, 4.6, 42.8], [7.83, 5.87, 42.9], [5.36, 6.76, 42.65], [5.25, 0.61, 42.27], [7.76, 2.13, 42.29], [4.06, 7.63, 41.89], [9.02, 5.09, 41.89], [2.72, 0.56, 41.52], [0.29, 2.2, 41.51], [0.29, 5.97, 41.13], [2.71, 6.81, 41.13], [0.7, 8.12, 41.02], [2.31, 4.66, 41.03], [1.5, 1.38, 40.56], [4.82, 8.45, 40.56], [8.21, 4.33, 40.56], [4.45, 4.69, 40.56], [8.57, 8.08, 40.56], [4.78, 0.57, 40.09], [8.24, 2.18, 40.09], [6.09, 2.59, 39.98], [6.93, 0.17, 39.99], [0.68, 0.17, 39.6], [2.32, 2.59, 39.6], [7.78, 8.88, 39.21], [5.25, 3.9, 39.21], [0.84, 7.67, 38.85], [2.17, 5.11, 38.85], [6.89, 7.63, 38.4], [6.14, 5.14, 38.4], [8.24, 5.6, 38.32], [4.78, 7.17, 38.31], [1.5, 6.39, 37.87], [8.61, 9.57, 37.84], [4.41, 3.21, 37.84], [4.69, 9.29, 37.89], [8.34, 3.48, 37.9], [2.29, 3.11, 37.42], [0.72, 9.67, 37.42], [2.75, 1.01, 37.33], [0.26, 1.75, 37.34], [0.23, 5.72, 36.89], [2.78, 7.05, 36.88], [9.03, 2.65, 36.52], [3.99, 0.11, 36.52], [7.73, 5.57, 36.13], [5.3, 7.21, 36.13], [5.3, 0.96, 35.75], [7.72, 1.8, 35.75], [5.7, 3.11, 35.64], [7.32, 9.67, 35.64], [6.51, 6.39, 35.17], [9.83, 3.44, 35.18], [3.2, 9.34, 35.17], [9.46, 9.7, 35.18], [3.56, 3.07, 35.17], [9.79, 5.58, 34.71], [3.23, 7.19, 34.71], [1.08, 7.6, 34.6], [1.92, 5.18, 34.6], [5.72, 5.13, 34.26], [7.33, 7.63, 34.25], [2.75, 3.86, 33.84], [0.24, 8.92, 33.83], [5.8, 2.57, 33.46], [7.36, 0.09, 33.47], [1.87, 2.63, 33.0], [1.12, 0.23, 33.15], [3.24, 0.53, 32.85], [9.82, 2.2, 32.84], [6.51, 1.3, 32.53], [3.55, 4.61, 32.44], [9.49, 8.25, 32.39], [10.01, 4.3, 32.12], [3.36, 8.43, 32.66], [7.32, 8.08, 32.14], [5.86, 4.69, 32.03], [7.86, 5.97, 32.24], [5.28, 6.78, 32.16], [5.35, 0.36, 31.64], [7.7, 2.01, 31.45], [4.03, 7.62, 31.24], [8.95, 5.23, 31.05], [2.47, 9.93, 30.71], [0.26, 1.78, 30.66], [9.97, 6.26, 30.11], [2.52, 6.93, 30.6], [0.85, 8.17, 30.09], [2.48, 4.48, 30.51], [1.82, 1.36, 29.92], [4.95, 8.19, 29.91], [7.76, 4.41, 30.09], [4.56, 4.98, 30.06], [5.0, 0.21, 29.32], [8.33, 2.35, 29.39], [6.22, 3.67, 27.64], [7.01, 0.74, 28.81], [1.52, 1.06, 28.25], [3.11, 2.44, 30.4], [4.94, 4.93, 28.34], [3.73, 3.68, 27.83]], "largest_force_eV_per_A": 0.036}, "notes_on_the_results": {"warnings": ["Alone, the slab of Bi₄Ge₃O₁₂ has states deep in its gap, as a face that isn't fully reconstructed does. Its bare levels, the dipole and the work may therefore be far from a real surface's, and so may the line-up where the crystals hardly bond.", "The joined cell has rearranged, moving an atom of O in Zr₃GeO₈ by 2.2 Å and an atom of O in Bi₄Ge₃O₁₂ by 1.9 Å, and another search could end elsewhere.", "Alone, the slab of Bi₄Ge₃O₁₂ has rearranged, moving an atom of O by 2.9 Å. Its bare levels are that slab's, and the work is measured against it.", "In the joined cell, through much of the slab of Bi₄Ge₃O₁₂, some distances between neighbours have changed by about 0.5 Å beyond any strain, so it may no longer have the structure that is named.", "The joined cell is the search's own, and wasn't started again from the lower bare film, so it may not be the lowest. A lower one would have a higher work, and could have another line-up and dipole.", "The comparison with measurements had each search's own bare slabs and joined cell, so it doesn't test a work that is found this way.", "The comparison with measurements had no search of the whole zone, and took every spin–orbit shift from r²SCAN, so it doesn't test how the edges of Bi₄Ge₃O₁₂ are found here."]}, "run_times": ["structure search with the learned potential PET-MAD and D3 (325 atoms): 1,651 s on 16 vCPUs (AMD EPYC).", "r²SCAN+rVV10 potentials and edges of a bulk crystal in our DFT code, 2 runs (12 to 38 atoms): 9 to 28 s each on 16 vCPUs (AMD EPYC, Intel Xeon).", "HSE06 band edges of a bulk crystal in our DFT code (12 atoms): 13 s on 16 vCPUs (AMD EPYC).", "HSE06 band edges of a bulk crystal in our DFT code (38 atoms): 45 s on 60 vCPUs (AMD EPYC).", "r²SCAN+rVV10 relaxation of a slab in our DFT code, 5 runs (133 to 325 atoms): 119 to 1,426 s each on 16 vCPUs (AMD EPYC, Intel Xeon).", "r²SCAN+rVV10 single point of a slab in our DFT code, 5 runs (133 to 325 atoms): 45 to 584 s each on 16 vCPUs (AMD EPYC).", "r²SCAN+rVV10 relaxation of the film that starts from the table's slab in our DFT code (133 atoms): 560 s on 16 vCPUs (Intel Xeon).", "r²SCAN+rVV10 single point of the film that starts from the table's slab in our DFT code (133 atoms): 231 s on 16 vCPUs (Intel Xeon).", "HSE06 band edges of Zr₃GeO₈, at listed points and over the zone, in our DFT code (12 atoms): 20 s on 16 vCPUs (AMD EPYC).", "HSE06 band edges of Bi₄Ge₃O₁₂, at listed points and over the zone, in our DFT code (38 atoms): 43 s on 16 vCPUs (AMD EPYC).", "HSE06 band edges of Bi₄Ge₃O₁₂ over the zone, without and with spin–orbit coupling, each started from r²SCAN, in our DFT code (38 atoms): 4,048 s on 16 vCPUs (Intel Xeon)."]}